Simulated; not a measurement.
{"formula": "EuBr2·H2O", "space_group": "Pnma", "property": "magnetic ground state among collinear orders", "method": {"name": "r²SCAN", "program": "dft", "known_error": "On compounds whose moments are Eu's in our tests, it told rightly whether a magnet has a net moment or is an antiferromagnet in 40 of 65, gave a net moment to 25 of the 51 antiferromagnets, and gave moments to all 6 that have no magnetic order. Its competing phases and elements may have used any of our builds. Put on one zero, their energies agreed within 0.13 meV per atom in nine of ten, but about one magnetic run in fifty ended in another state."}, "notes": ["The moments are spins alone, and a site's is that within a sphere whose radius is about 0.4 of its atom's shortest bond.", "r²SCAN can make the volume of a compound of divalent Eu 5% too small.", "r²SCAN puts europium's filled 4f states too high, so the real gap may be much wider than r²SCAN's."], "caution": "Some of these results are doubtful; see the notes after them.", "structure": {"cell": {"a": 11.404, "b": 4.272, "c": 9.178}, "sites": [["Eu", "4c", 0.1882, 0.25, 0.1133], ["O", "4c", 0.1747, 0.25, 0.6124], ["H", "4c", 0.1196, 0.25, 0.6932], ["H", "4c", 0.1252, 0.25, 0.5263], ["Br", "4c", 0.3836, 0.25, 0.8479], ["Br", "4c", 0.3993, 0.25, 0.3846]], "relaxed_in": "r²SCAN", "starting_structure": "a guess, made by putting other elements into another crystal's structure, and relaxing or resizing it with learned potentials"}, "values": {"magnetic_order": "ferromagnetic", "kind_of_order_is_decided_in_this_method": false, "net_moment_μB_per_formula_unit": 7.0, "magnetisation_T": 0.73, "site_moments_μB": {"Eu": 6.83}, "list_of_orders": [{"order": "parallel spins", "energy_meV_per_magnetic_atom": 0}, {"order": "spins opposed in none of the Eu–Eu pairs at 4.27 Å, none at 5.23 Å, half at 5.25 Å and half at 6.23 Å", "energy_meV_per_magnetic_atom": 0.5}, {"order": "spins opposed in none of the Eu–Eu pairs at 4.27 Å, half at 5.23 Å, half at 5.25 Å and half at 6.23 Å", "energy_meV_per_magnetic_atom": 0.7}, {"order": "spins opposed in none of the Eu–Eu pairs at 4.27 Å, all at 5.23 Å, none at 5.25 Å and all at 6.23 Å", "energy_meV_per_magnetic_atom": 0.7}, {"order": "spins opposed in all of the Eu–Eu pairs at 4.27 Å, half at 5.23 Å, half at 5.25 Å and none at 6.23 Å", "energy_meV_per_magnetic_atom": 1.5}]}, "ground_state": {"method": "r²SCAN", "program": "dft", "energy_above_hull_meV_per_atom": 0}, "notes_on_the_results": {"notes": ["By their coarse meshes of k-points, the list's energies can be several meV off.", "The magnetic order is undecided, since the lowest states are too close to rank with confidence. One of them has opposed spins and no net moment, and the values are for another.", "This is the lowest state found from ten collinear starts. The list's distances and energies, per Eu, are from rougher runs with fewer k-points, on the structure relaxed from parallel spins. With the full k-points, and relaxed only where that promised a gain, the best other state lies 0.5 meV per Eu higher. The gap depends on the order: in r²SCAN and on the same k-points, another state, with opposed spins and no net moment, has a gap that is 0.14 eV wider. The list leaves out further states, from +0.9 up."]}}